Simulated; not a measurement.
{"formula": "Ta5Mn4P4", "space_group": "I4/m", "property": "altermagnetism and spin splitting", "method": {"name": "r²SCAN", "program": "dft", "known_error": "Its classing of a given order agreed with a second analysis for all 137 antiferromagnets in our tests, so it is as sure as the calculated order and structure."}, "notes": ["In the calculated order, spins are opposed in half of the Mn–Mn pairs at 2.55 Å and in all at 2.62 Å. The real crystal's pattern can be another.", "The values leave out spin–orbit coupling.", "The remaining notes are on the crystal's structure and ground state.", "r²SCAN can give a metal moments that are too large, or that the real one lacks, and can choose the wrong order."], "caution": "The crystal's structure or ground state is in some doubt; see the notes after the results.", "structure": {"cell": {"a": 10.02, "c": 3.511}, "sites": [["Ta", "2a", 0, 0, 0], ["Ta", "8h", 0.301, 0.3709, 0], ["Mn", "8h", 0.1029, 0.5802, 0], ["P", "8h", 0.0575, 0.2524, 0]], "relaxed_in": "r²SCAN", "starting_structure": "a guess, made by putting other elements into another crystal's structure, and relaxing or resizing it with learned potentials"}, "values": {"is_altermagnet": false, "largest_spin_moment_within_a_sphere_μB": 2.31, "best_other_order_less_best_altermagnet_meV_per_magnetic_atom": -120}, "ground_state": {"method": "r²SCAN", "program": "dft", "energy_above_hull_meV_per_atom": 21, "magnetic_order": "antiferromagnetic"}, "notes_on_the_results": {"notes": ["It isn't an altermagnet, since a translation takes one spin's atoms to the other's, which makes the two spins' bands the same at every k-point. Of the orders that were searched, the best altermagnet lies 120 meV per Mn higher. That compares the best order of each sort on the structure and k-points of the search's rougher runs, and so leaves out what each gains by relaxing.", "The remaining notes are on the crystal's structure and ground state.", "In its magnetic order, a distortion strains the crystal by up to 0.5% and shifts atoms by up to 0.03 Å, which is averaged out in the structure that is given."]}}